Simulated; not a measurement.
{"material": "P-62m Pd₂Si(0001) on P6₃/mmc WS₂(0001)", "family": "metals on semiconductors and insulators", "design": {"substrate": "WS2", "film": "Pd2Si", "fit": 1}, "method": "One abrupt interface between two stoichiometric slabs in vacuum, at 0 K, with the film strained to the substrate. Indices are on the axes of each space group's standard setting. Each crystal was relaxed beforehand in r²SCAN+rVV10 in VASP. The learned potential PET-MAD ranked its faces and endings, and with D3 chose the arrangement, and but for magnetic metals and some other magnets set the film's thinning and inner displacements and each slab's far face, which DFT holds as they are. r²SCAN+rVV10 in our DFT code (PAW, 480 eV, dipole correction) relaxed up to 6 Å on each side of the interface, and the same atoms of each slab alone, for up to three pairs of endings. The values are those of the pair with the highest work of separation less the cost of its two cuts, which is the potential's less what the bare slabs gain in DFT. Band edges are those of the unstrained bulk crystals in HSE06, plus any spin–orbit shift from r²SCAN in VASP, lined up by the atoms' potentials in each slab's middle, and followed to the interface along any field there.", "check_against_measurements": {"summary": "The barriers were compared with published measurements on 249 pairs, whatever face was measured and with a pair's two barriers related by its measured gap, and were 0.45 eV off for electrons and 0.53 for holes (root mean square), with the largest misses on wide gaps. Their differences between two substrates under one metal beat predicting none, though for electrons only narrowly without the gaps of over 5 eV, but those between two metals on one substrate didn't: they were 0.44 eV off against 0.38, though 70% of those measured at 0.2 eV or more had the right sign. The works were compared with those of 62 pairs, mostly from liquid drops on ceramics or glass and then raised by 28% (the median by which the solid metals' calculated surface energies exceed their liquids' measured surface tensions), and were 0.76 J/m² too high on average, most of all on nitrides, SiC and diamond, and their differences were worse than predicting none (1.04 against 0.54 J/m²). The dipole is unchecked. Where two metals' barriers were calculated to differ by 0.65 eV or more, the measured difference was typically a third of that, so a ranking of metals is the calculation's, and may not hold in real contacts. The 25 electron barriers that were calculated at 0.6 eV or less, with 1.5 eV or more for holes, were 0.5 eV too low on average. About a fifth of the library was added after this comparison: most of its magnets, ordered alloys and semimetals, every crystal of over 24 atoms, and those with Pr, Nd or a noble gas. Eleven electron barriers with those metals, seven of them Cr's, were then 0.77 eV off, or 0.43 without Cr on BN, which was 2.2 eV too low. Three more were stopped unfinished.", "properties": {"electron barrier": {"bar": "missed, with an error in a change of substrate of 0.63 eV, against a bar of 0.40 and 1.31 for predicting no change", "least_change_taken_as_resolved": "0.65 eV"}, "hole barrier": {"bar": "missed, with an error in a change of substrate of 0.80 eV, against a bar of 0.40 and 1.71 for predicting no change", "least_change_taken_as_resolved": "0.8 eV"}}, "failed": {"a barrier's change between two metals on one substrate": "an error of 0.44 eV, against a bar of 0.40 and 0.38 for predicting no change", "work of separation": "an error in a change of 1.04 J/m², against a bar of 0.45 and 0.54 for predicting no change"}}, "known_limit": "Against measurements of liquid metals on crystals with a gap, this method's works of separation did worse than predicting no change. They are those of ideal, clean faces, and can be many times the measured ones, above all on diamond, SiC and nitrides.", "warnings": ["Nothing tests how far the two crystals would react in time, or whether this interface could be grown. Other faces, endings or oxygen contents can give very different values."], "substrate": {"formula": "WS2", "space_group": "P6_3/mmc", "lattice_lengths_A": [3.167, 3.167, 12.419], "face": "(0001)", "cells_in_the_ending": 1, "outer_planes_before_relaxing": "S, W at 1.6 Å", "on_the_relaxed_bare_face": "each element's outermost atom lies at a depth of 0.0 Å for S and 1.6 Å for W", "hse06_gap_eV": 1.5, "r2scan_rvv10_gap_without_spin_orbit_coupling_eV": 1.11, "spin_orbit_coupling_included": true, "bare_ionisation_energy_eV": 5.46, "bare_electron_affinity_eV": 3.95}, "film": {"formula": "Pd2Si", "space_group": "P-62m", "lattice_lengths_A": [6.466, 6.466, 3.492], "face": "(0001)", "cells_in_the_ending": 1, "outer_planes_before_relaxing": "Pd₃Si, Pd₃Si₂ at 1.7 Å", "on_the_relaxed_bare_face": "each element's outermost atom lies at a depth of 0.0 Å for Si and 0.1 Å for Pd", "note": "The lattice lengths are the unstrained crystal's, and the bare levels the strained film's.", "bare_work_function_eV": 4.66}, "fit": "1 cell of Pd₂Si(0001) on 4 of WS₂(0001), with [11-20] along [11-20], in 34.8 Å² and 84 atoms; the film is strained by −2.0% and −2.0% in the plane and +3.6% along its normal", "values": {"electron_barrier_eV": 0.53, "hole_barrier_eV": 0.97, "work_of_separation_J_per_m2": 1.02, "shortest_distance_across_A": 2.42, "interface_dipole_eV": 0.18}, "standard_errors": {}, "definitions": {"electron_barrier_eV": "The substrate's conduction edge less the Fermi level.", "hole_barrier_eV": "The Fermi level less the substrate's valence edge.", "work_of_separation_J_per_m2": "The energy to part the interface into two relaxed slabs, with the film still strained.", "shortest_distance_across_A": "The shortest distance between an atom of the substrate and one of the film.", "interface_dipole_eV": "How far joining raises the film's levels against the substrate's, from where a common vacuum level puts them."}, "search": ["the learned potential PET-MAD, with D3's dispersion, relaxed 32 placings of 2 pairs of endings, and has a work of separation of 1.36 J/m² for this one", "WS₂ ends, before relaxing and in one cell of its face, in S, W at 1.6 Å", "Pd₂Si ends, before relaxing and in one cell of its face, in Pd₃Si, Pd₃Si₂ at 1.7 Å"], "other_endings": ["in the same DFT with Pd₂Si ending in Pd₃Si₂, Pd₃Si at 1.7 Å, which ranks 0.12 J/m² behind: electron barrier 0.40 eV, hole barrier 1.11 eV, dipole +0.23 eV and work of separation 0.90 J/m², with a bare work function of 4.58 eV for Pd₂Si and Pd–S nearest across (its joined cell's furthest atom, of Si, moved 0.76 Å)"], "bonding": "shortest distance across 2.42 Å (Si–S, the film's atom first); contacts within 1.17 times their covalent radii and 0.7 Å of both atoms' shortest: Si–S 2.9 per nm² at 2.42 Å, Pd–S 8.6 per nm² at 2.46–2.47 Å", "structure": {"cell_A": [[6.335, 0.0, 0.0], [-3.167, 5.486, 0.0], [0.0, 0.0, 50.4]], "symbols": "S W S S W S S W S S W S S W S S W S S W S S W S S W S S W S S W S S W S S W S S W S S W S S W S Pd Pd Pd Si Si Pd Pd Pd Si Pd Pd Pd Si Si Pd Pd Pd Si Pd Pd Pd Si Si Pd Pd Pd Si Pd Pd Pd Si Si Pd Pd Pd Si", "substrate_atoms": 48, "positions_from_the_learned_potential_A": [[1.58, 0.91, 6.92], [-0.0, 1.83, 8.48], [1.58, 0.91, 10.04], [-0.0, 1.83, 13.1], [1.58, 0.91, 14.66], [-0.0, 1.83, 16.22], [1.58, 0.91, 19.31], [-0.0, 1.83, 20.87], [1.58, 0.91, 22.43], [-0.0, 1.83, 25.49], [1.59, 0.93, 27.06], [0.01, 1.81, 28.64], [0.0, 3.66, 6.92], [-1.58, 4.57, 8.48], [0.0, 3.66, 10.04], [-1.58, 4.57, 13.1], [-0.0, 3.66, 14.66], [-1.58, 4.57, 16.22], [-0.0, 3.66, 19.31], [-1.58, 4.57, 20.87], [-0.0, 3.66, 22.43], [-1.59, 4.58, 25.49], [0.0, 3.64, 27.06], [-1.59, 4.58, 28.57], [4.75, 0.91, 6.92], [3.17, 1.83, 8.48], [4.75, 0.91, 10.04], [3.17, 1.83, 13.1], [4.75, 0.91, 14.66], [3.17, 1.83, 16.22], [4.75, 0.91, 19.31], [3.17, 1.83, 20.87], [4.75, 0.91, 22.43], [3.17, 1.84, 25.5], [4.75, 0.92, 27.07], [3.18, 1.86, 28.64], [3.17, 3.66, 6.92], [1.58, 4.57, 8.48], [3.17, 3.66, 10.04], [1.58, 4.57, 13.1], [3.17, 3.66, 14.66], [1.58, 4.57, 16.22], [3.17, 3.66, 19.31], [1.58, 4.57, 20.87], [3.17, 3.66, 22.43], [1.57, 4.58, 25.5], [3.15, 3.67, 27.06], [1.55, 4.58, 28.64], [3.04, 4.58, 43.48], [2.44, 0.57, 43.48], [-0.73, 3.1, 43.48], [1.58, 2.75, 43.21], [4.75, 0.92, 43.21], [0.9, 4.57, 41.68], [3.51, 2.43, 41.68], [0.35, 1.24, 41.68], [-1.58, 4.58, 41.76], [3.1, 4.58, 39.9], [2.42, 0.52, 39.89], [-0.75, 3.14, 39.89], [1.59, 2.75, 39.83], [4.75, 0.92, 39.83], [0.94, 4.57, 38.09], [3.49, 2.4, 38.1], [0.33, 1.27, 38.1], [-1.58, 4.58, 38.09], [3.1, 4.58, 36.29], [2.41, 0.53, 36.29], [-0.75, 3.14, 36.29], [1.59, 2.75, 36.29], [4.75, 0.92, 36.29], [0.94, 4.58, 34.5], [3.5, 2.39, 34.5], [0.31, 1.27, 34.5], [-1.58, 4.58, 34.52], [3.1, 4.55, 32.73], [2.39, 0.54, 32.73], [-0.73, 3.15, 32.72], [1.59, 2.75, 32.5], [4.75, 0.92, 32.68], [0.91, 4.66, 31.0], [3.57, 2.38, 31.0], [0.27, 1.21, 31.0], [-1.58, 4.58, 30.92]], "relaxed_positions_A": [[1.58, 0.91, 6.92], [-0.0, 1.83, 8.48], [1.58, 0.91, 10.04], [0.0, 1.83, 13.1], [1.58, 0.91, 14.66], [0.0, 1.83, 16.22], [1.58, 0.91, 19.31], [0.0, 1.83, 20.87], [1.58, 0.91, 22.43], [-0.0, 1.82, 25.49], [1.6, 0.94, 27.05], [0.01, 1.8, 28.65], [0.0, 3.66, 6.92], [-1.58, 4.57, 8.48], [0.0, 3.66, 10.04], [-1.58, 4.57, 13.1], [0.0, 3.66, 14.66], [-1.58, 4.57, 16.22], [0.0, 3.66, 19.31], [-1.58, 4.57, 20.87], [0.0, 3.66, 22.43], [-1.59, 4.58, 25.49], [0.0, 3.64, 27.05], [-1.59, 4.58, 28.56], [4.75, 0.91, 6.92], [3.17, 1.83, 8.48], [4.75, 0.91, 10.04], [3.17, 1.83, 13.1], [4.75, 0.91, 14.66], [3.17, 1.83, 16.22], [4.75, 0.91, 19.31], [3.17, 1.83, 20.87], [4.75, 0.91, 22.43], [3.18, 1.84, 25.49], [4.75, 0.92, 27.07], [3.18, 1.86, 28.65], [3.17, 3.66, 6.92], [1.58, 4.57, 8.48], [3.17, 3.66, 10.04], [1.58, 4.57, 13.1], [3.17, 3.66, 14.66], [1.58, 4.57, 16.22], [3.17, 3.66, 19.31], [1.58, 4.57, 20.87], [3.17, 3.66, 22.43], [1.57, 4.58, 25.49], [3.14, 3.67, 27.05], [1.55, 4.58, 28.65], [3.04, 4.58, 43.54], [2.44, 0.57, 43.55], [-0.73, 3.1, 43.55], [1.58, 2.75, 43.28], [4.75, 0.92, 43.27], [0.9, 4.58, 41.74], [3.51, 2.43, 41.74], [0.35, 1.24, 41.74], [-1.58, 4.58, 41.83], [3.1, 4.58, 39.96], [2.42, 0.53, 39.96], [-0.75, 3.14, 39.96], [1.59, 2.75, 39.9], [4.75, 0.92, 39.89], [0.94, 4.57, 38.16], [3.49, 2.4, 38.16], [0.33, 1.27, 38.16], [-1.58, 4.58, 38.16], [3.1, 4.58, 36.36], [2.41, 0.53, 36.35], [-0.75, 3.14, 36.35], [1.59, 2.75, 36.36], [4.75, 0.92, 36.36], [0.93, 4.59, 34.58], [3.51, 2.39, 34.58], [0.32, 1.26, 34.58], [-1.58, 4.58, 34.57], [3.08, 4.56, 32.78], [2.4, 0.55, 32.78], [-0.73, 3.14, 32.78], [1.59, 2.75, 32.63], [4.75, 0.92, 32.73], [0.89, 4.64, 31.02], [3.57, 2.4, 31.03], [0.3, 1.2, 31.02], [-1.58, 4.58, 30.98]], "largest_force_eV_per_A": 0.03}, "run_times": ["structure search with the learned potential PET-MAD and D3 (84 atoms): 142 s on 16 vCPUs (AMD EPYC).", "r²SCAN+rVV10 potentials and edges of a bulk crystal in our DFT code (6 atoms): 7 s on 16 vCPUs (AMD EPYC).", "HSE06 band edges of a bulk crystal in our DFT code (6 atoms): 10 s on 16 vCPUs (AMD EPYC).", "r²SCAN+rVV10 relaxation of a slab in our DFT code, 5 runs (36 to 84 atoms): 34 to 354 s each on 16 vCPUs (AMD EPYC, Intel Xeon).", "r²SCAN+rVV10 single point of a slab in our DFT code, 5 runs (36 to 84 atoms): 32 to 219 s each on 16 vCPUs (AMD EPYC)."]}